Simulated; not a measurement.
{"formula": "YPd4Si", "space_group": "Cmmm", "property": "plasma frequency and Fermi velocity", "method": {"name": "r²SCAN", "program": "The DFT code and BoltzTraP2 26.3.1", "known_error": "In our tests on 28 metals, its plasma frequencies missed the measured ones by 13% in the median and were mostly too high, most of all in the magnets Fe and FeSn, at 1.7 and 2.6 times the measured."}, "notes": ["BoltzTraP2 interpolated the bands from 808 irreducible k-points. The sums over the Fermi surface are at 300 K, without spin–orbit coupling. The plasma frequency is Drude's, unscreened. All electrons are taken to have one mean free path λ, which isn't calculated. Correlations that make electrons heavier are left out."], "values": {"plasma_frequency_eV": 4.66, "rms_fermi_velocity_1e5_m_per_s": 5.64, "resistivity_times_mean_free_path_1e-16_ohm_m2": 13.9, "lowest_plasma_frequency_eV": 3.76, "highest_plasma_frequency_eV": 5.39, "resistivity_times_mean_free_path_along_best_axis_1e-16_ohm_m2": 10.6, "resistivity_times_mean_free_path_along_worst_axis_1e-16_ohm_m2": 20.9}, "structure": {"cell": {"a": 5.511, "b": 8.414, "c": 4.378}, "sites": [["Y", "2a", 0, 0, 0], ["Pd", "4f", 0.25, 0.25, 0.5], ["Pd", "4i", 0, 0.342, 0], ["Si", "2c", 0.5, 0, 0.5]], "relaxed_in": "r²SCAN", "starting_structure": "a guess, made by putting other elements into another crystal's structure, and relaxing or resizing it with learned potentials"}, "ground_state": {"method": "r²SCAN", "program": "dft", "energy_above_hull_meV_per_atom": 91, "magnetic_order": "none"}, "notes_on_the_results": {"notes": ["The plasma frequency is 5.39 eV along b, 4.70 along c and 3.76 along a, with a root mean square of 4.66. On their own k-mesh, these sums have 0.44 states per eV and atom at the Fermi level.", "The resistivity times λ is 10.6 × 10⁻¹⁶ Ω m² along b, 13.6 along c and 20.9 along a, with a harmonic mean of 13.9."]}, "run_times": {"this_property": ["r²SCAN single point with band energies (6 atoms, 504 k-points, bands at 120 k-points): 22 s on 4 vCPUs (Intel Xeon).", "r²SCAN single point with band energies, 4 runs (6 atoms, 504 k-points): from 9 s to 15 s (both of those: bands at 320 k-points) on 16 vCPUs (AMD EPYC), summing to 46 s.", "BoltzTraP2, band interpolation and Boltzmann transport, 3 runs (6 atoms, 4 bands): from 7 s (120 irreducible k-points) to 11 s (808 irreducible k-points) on 4 vCPUs (AMD EPYC), summing to 25 s.", "Together these used 15 vCPU-minutes."]}}